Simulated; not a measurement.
{"formula": "BaCm2F8", "space_group": "C2/m", "property": "Bader charges", "method": {"name": "r²SCAN, with Bader's analysis of the density", "program": "our DFT code", "known_error": "In our tests on over 100 crystals, our DFT code's and VASP's mean charges of an element differed by 0.01 e in the median, and by about 0.3 e at most, in perchlorates, where our DFT code's match a calculation with all the electrons."}, "notes": ["A Bader charge is not an oxidation state: in a salt it's usually smaller, and in an alloy it also counts how the atoms share the space.", "Our own script averages the atoms' charges, and gives any maximum of the density on a bond between two like atoms of a non-metal or metalloid to those atoms.", "The values leave out spin–orbit coupling.", "The remaining notes are on the crystal's structure and ground state.", "Nearly all the compounds of Cm from which the hull is built are copies of like elements' compounds, so a missing competing phase is likelier than usual.", "The gap of a halide in r²SCAN is typically 25 to 35% too narrow, by our tests.", "With spin–orbit coupling a gap in r²SCAN is usually too narrow, so it needn't be nearer the real one than the gap without.", "r²SCAN can choose the wrong magnetic order, or give one to a crystal that really has none."], "structure": {"cell": {"a": 7.21, "b": 10.801, "c": 4.376, "beta": 101.09}, "sites": [["Ba", "2a", 0, 0, 0], ["Cm", "4h", 0, 0.3233, 0.5], ["F", "4g", 0, 0.2501, 0], ["F", "4i", 0.3827, 0, 0.2088], ["F", "8j", 0.1864, 0.1367, 0.5639]], "relaxed_in": "r²SCAN", "starting_structure": "a guess, made by putting other elements into another crystal's structure, with its cell estimated from like compounds, by learned potentials and a fit to DFT's volumes"}, "values": {"mean_charges_e": {"Ba": 1.76, "Cm": 2.34, "F": -0.8}, "mean_basin_volumes_Å3": {"Ba": 23.3, "Cm": 16.4, "F": 13.9}}, "ground_state": {"method": "r²SCAN", "program": "our DFT code", "energy_above_hull_meV_per_atom": 20, "magnetic_order": "antiferromagnetic"}, "run_times": {"this_property": ["Our DFT code, r²SCAN single point with Bader charges (22 atoms, 120 k-points, spin-polarised): 43 s on 16 vCPUs (Intel Xeon)."]}}